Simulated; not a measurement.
{"formula": "La3Ni4In4", "space_group": "Immm", "property": "plasma frequency and Fermi velocity", "method": {"name": "r²SCAN", "program": "The DFT code and BoltzTraP2 26.3.1", "known_error": "In our tests on 28 metals, its plasma frequencies missed the measured ones by 13% in the median and were mostly too high, most of all in the magnets Fe and FeSn, at 1.7 and 2.6 times the measured."}, "notes": ["BoltzTraP2 interpolated the bands from 1151 irreducible k-points. The sums over the Fermi surface are at 300 K, without spin–orbit coupling. The plasma frequency is Drude's, unscreened. All electrons are taken to have one mean free path λ, which isn't calculated. Correlations that make electrons heavier are left out."], "structure": {"cell": {"a": 4.145, "b": 7.804, "c": 14.475}, "sites": [["La", "2a", 0, 0, 0], ["La", "4j", 0.5, 0, 0.3847], ["Ni", "4h", 0, 0.194, 0.5], ["Ni", "4i", 0, 0, 0.227], ["In", "8l", 0, 0.3071, 0.3261]], "relaxed_in": "r²SCAN", "starting_structure": "a guess, made by putting other elements into a known structure and scaling its cell"}, "values": {"plasma_frequency_eV": 3.19, "rms_fermi_velocity_1e5_m_per_s": 3.9, "resistivity_times_mean_free_path_1e-16_ohm_m2": 19.6, "lowest_plasma_frequency_eV": 2.52, "highest_plasma_frequency_eV": 3.94, "resistivity_times_mean_free_path_along_best_axis_1e-16_ohm_m2": 13.3, "resistivity_times_mean_free_path_along_worst_axis_1e-16_ohm_m2": 29.9}, "ground_state": {"method": "r²SCAN", "program": "dft", "energy_above_hull_meV_per_atom": 72, "magnetic_order": "none"}, "notes_on_the_results": {"notes": ["The plasma frequency is 3.94 eV along a, 2.96 along b and 2.52 along c, with a root mean square of 3.19. On their own k-mesh, these sums have 0.55 states per eV and atom at the Fermi level.", "The resistivity times λ is 13.3 × 10⁻¹⁶ Ω m² along a, 22.4 along b and 29.9 along c, with a harmonic mean of 19.6."]}, "run_times": {"this_property": ["r²SCAN single point with band energies, 7 runs (11 atoms, 192 k-points): from 10 s (bands at 77 k-points) to 78 s (bands at 1,151 k-points) on 16 vCPUs, summing to 3.2 min.", "BoltzTraP2, band interpolation and Boltzmann transport, 4 runs (11 atoms, 7 bands): from 2 s (171 irreducible k-points) to 7 s (1,151 irreducible k-points) on 4 vCPUs (AMD EPYC), summing to 16 s.", "Together these used 53 vCPU-minutes."]}}